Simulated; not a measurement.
{"material": "P-3m1 BaMg₂P₂(10-11) on C2/c SrSiO₃(11-1)", "family": "junctions of semiconductors and insulators", "design": {"substrate": "SrSiO3", "film": "BaMg2P2", "fit": 1}, "method": "One abrupt interface between two stoichiometric slabs in vacuum, at 0 K, with the film strained to the substrate. Indices are on the axes of each space group's standard setting. Each crystal was relaxed beforehand in r²SCAN+rVV10 in VASP. The learned potential PET-MAD ranked its faces and endings, and with D3 chose the arrangement, and but for magnetic metals and some other magnets set the film's thinning and inner displacements and each slab's far face, which DFT holds as they are. r²SCAN+rVV10 in our DFT code (PAW, 480 eV, dipole correction) relaxed up to 6 Å on each side of the interface, and the same atoms of each slab alone, for up to three pairs of endings. The values are those of the pair with the highest work of separation less the cost of its two cuts, which is the potential's less what the bare slabs gain in DFT. Band edges are those of the unstrained bulk crystals in HSE06, plus any spin–orbit shift from r²SCAN in VASP, lined up by the atoms' potentials in each slab's middle, and followed to the interface along any field there.", "check_against_measurements": {"summary": "The valence offsets were compared with published measurements on 103 pairs, whatever face was measured, and the conduction offsets on 40, many of them derived from measured gaps. They were 0.91 and 0.93 eV off (root mean square). Half of the valence offsets were within 0.38 eV, but 19 missed by over 1 eV, and the worst by 3.9 eV. Sorted afterwards, those with a face that is said to be made neutral by a partly filled plane, or with a warning of a field, did no better than predicting no change, and those with a gap of over 6 eV were about 1.2 eV off. The work and the dipole are unchecked. About a fifth of the library was added after this comparison: most of its magnets, ordered alloys and semimetals, every crystal of over 24 atoms, and those with Pr, Nd or a noble gas.", "properties": {"valence offset": {"bar": "missed, with a mean error in a change of 0.92 eV, against a bar of 0.35 and 1.76 for predicting no change", "least_change_taken_as_resolved": "0.95 eV"}, "conduction offset": {"bar": "missed, with a mean error in a change of 0.70 eV, against a bar of 0.35 and 1.42 for predicting no change", "least_change_taken_as_resolved": "0.95 eV"}}}, "warnings": ["Only those faces of SrSiO₃ that have small cells were tried, so it may have one of lower energy.", "Nothing tests how far the two crystals would react in time, or whether this interface could be grown. Other faces, endings or oxygen contents can give very different values."], "caution": "Some of these results are doubtful; see the notes after them.", "substrate": {"formula": "SrSiO3", "space_group": "C2/c", "lattice_lengths_A": [12.29, 7.119, 10.878], "face": "(11-1)", "cells_in_the_ending": 1, "outer_planes_before_relaxing": "O, SiO₂ at 1.2 Å, Sr₂ at 1.6 Å, O₂ at 2.0 Å (the cut goes through a plane of SrSiO₃, and leaves it partly filled, with SrSiO₂)", "on_the_relaxed_bare_face": "each element's outermost atom lies at a depth of 0.0 Å for O, 0.9 Å for Si and 1.5 Å for Sr", "hse06_gap_eV": 6.46, "r2scan_rvv10_gap_without_spin_orbit_coupling_eV": 5.24, "spin_orbit_coupling_included": true, "bare_ionisation_energy_eV": 8.0, "bare_electron_affinity_eV": 1.54}, "film": {"formula": "BaMg2P2", "space_group": "P-3m1", "lattice_lengths_A": [4.35, 4.35, 7.578], "face": "(10-11)", "cells_in_the_ending": 1, "outer_planes_before_relaxing": "Mg, BaP at 0.9 Å, P at 1.2 Å, Mg at 2.0 Å", "on_the_relaxed_bare_face": "each element's outermost atom lies at a depth of 0.0 Å for Mg, 0.3 Å for P and 0.4 Å for Ba", "note": "The lattice lengths are the unstrained crystal's, and the bare levels the strained film's.", "hse06_gap_eV": 1.76, "r2scan_rvv10_gap_without_spin_orbit_coupling_eV": 1.44, "spin_orbit_coupling_included": true, "bare_ionisation_energy_eV": 4.28, "bare_electron_affinity_eV": 2.52}, "fit": "4 cells of BaMg₂P₂(10-11) on 2 of SrSiO₃(11-1), with [01-1-1] along [112], in 155.4 Å² and 380 atoms; the film is strained by +3.1% and +2.4% in the plane and −0.8% along its normal", "values": {"valence_offset_eV": 3.97, "conduction_offset_eV": -0.74, "work_of_separation_J_per_m2": 0.56, "shortest_distance_across_A": 1.92, "interface_dipole_eV": 0.24, "alignment": "straddling (type I), with the lower conduction edge in BaMg₂P₂ and the higher valence edge in BaMg₂P₂"}, "standard_errors": {}, "definitions": {"valence_offset_eV": "The film's valence edge less the substrate's.", "conduction_offset_eV": "The film's conduction edge less the substrate's.", "work_of_separation_J_per_m2": "The energy to part the interface into two relaxed slabs, with the film still strained.", "shortest_distance_across_A": "The shortest distance between an atom of the substrate and one of the film.", "interface_dipole_eV": "How far joining raises the film's levels against the substrate's, from where a common vacuum level puts them."}, "search": ["the learned potential PET-MAD, with D3's dispersion, relaxed 32 placings, and has a work of separation of 0.64 J/m² for this one", "SrSiO₃ ends, before relaxing and in one cell of its face, in O, SiO₂ at 1.2 Å, Sr₂ at 1.6 Å, O₂ at 2.0 Å (the cut goes through a plane of SrSiO₃, and leaves it partly filled, with SrSiO₂)", "BaMg₂P₂ ends, before relaxing and in one cell of its face, in Mg, BaP at 0.9 Å, P at 1.2 Å, Mg at 2.0 Å"], "other_endings": [], "bonding": "shortest distance across 1.92 Å (Mg–O, the film's atom first); contacts within 1.17 times their covalent radii and 0.7 Å of both atoms' shortest: Mg–O 1.3 per nm² at 1.92–2.14 Å, Ba–O 3.2 per nm² at 2.66–3.21 Å, P–Sr 1.9 per nm² at 3.10–3.34 Å, Ba–Si 0.6 per nm² at 3.40 Å, Mg–Sr 0.6 per nm² at 3.77 Å", "structure": {"cell_A": [[-0.082, 10.942, 0.0], [-14.203, 0.0, 0.0], [0.0, 0.0, 60.48]], "symbols": "O O Si O Sr Sr O O O Si O Si O O Sr Sr O O Si O Si O O O Sr Sr O O Si O O Si O O Sr Sr O O O Si O Si O O Sr Sr O O Si O Si O O O Sr Sr O O Si O O Si O O Sr Sr O O O Si O Si O O Sr Sr O O Si O Si O O O Sr Sr O O Si O O Si O O Sr Sr O O O Si O Si O O Sr Sr O O Si O Si O O O Sr Sr O Si O O O O Si O Sr Sr O O O Si O Si O O Sr Sr O O Si O Si O O O Sr Sr O O Si O O Si O O Sr Sr O O O Si O Si O O Sr Sr O O Si O Si O O O Sr Sr O O Si O O Si O O Sr Sr O O O Si O Si O O Sr Sr O O Si O Si O O O Sr Sr O O Si O O Si O O Sr Sr O O O Si O Si O O Sr Sr O O Si O Si O O O Sr Sr O Si O O Mg P Ba P Mg Mg P Ba P Mg Mg P Ba P Mg Mg P Ba P Mg Mg P Ba P Mg Mg P Ba P Mg Mg P Ba P Mg Mg P Ba P Mg Mg P Ba P Mg Mg P Ba P Mg Mg P Ba P Mg Mg P Ba P Mg Mg P Ba P Mg Mg P Ba P Mg Mg P Ba P Mg Mg P Ba P Mg Mg P Ba P Mg Mg P Ba P Mg Mg P Ba P Mg Mg P Ba P Mg Mg P Ba P Mg Mg P Ba P Mg Mg P Ba P Mg Mg P Ba P Mg Mg P Ba P Mg Mg P Ba P Mg Mg P Ba P Mg Mg P Ba P Mg", "substrate_atoms": 240, "positions_from_the_learned_potential_A": [[-4.24, 5.19, 7.06], [-3.96, 7.92, 7.96], [-3.71, 6.34, 7.99], [-2.04, 6.26, 8.23], [-1.71, 8.81, 8.59], [-5.35, 3.68, 8.54], [-6.59, 9.97, 8.83], [-0.29, 4.49, 9.2], [-4.38, 5.9, 9.51], [-1.09, 5.82, 9.49], [-6.32, 1.71, 9.73], [-6.74, 0.18, 9.88], [-0.4, 7.19, 9.99], [-1.32, 0.22, 10.11], [-5.26, 8.24, 10.18], [-1.59, 2.8, 10.51], [-2.1, 5.37, 10.75], [-3.01, 9.21, 10.77], [-3.75, 5.26, 10.9], [-4.05, 3.68, 10.83], [-2.35, 10.55, 11.35], [-6.17, 10.63, 11.34], [-3.04, 0.87, 11.91], [-4.14, 6.24, 12.08], [-5.16, 1.97, 12.26], [-1.71, 7.4, 12.39], [-1.32, 10.07, 12.57], [-0.55, 2.96, 12.61], [-6.76, 10.01, 12.78], [-6.38, 8.47, 12.85], [-0.61, 5.61, 13.64], [-0.23, 4.06, 13.71], [-6.35, 0.15, 13.92], [-5.67, 4.02, 13.93], [-5.28, 6.66, 14.14], [-1.75, 1.15, 14.24], [-2.85, 7.72, 14.53], [-3.9, 2.25, 14.65], [-0.87, 3.5, 15.15], [-4.66, 3.55, 15.17], [-2.89, 10.34, 15.58], [-3.23, 8.79, 15.64], [-3.96, 4.88, 15.71], [-4.89, 8.69, 15.83], [-1.73, 5.86, 16.11], [-5.24, 0.39, 16.11], [-5.68, 3.02, 16.39], [-6.6, 6.83, 16.5], [-0.23, 2.93, 16.58], [-0.58, 1.38, 16.64], [-5.91, 8.16, 17.04], [-2.6, 8.21, 17.07], [-6.67, 9.46, 17.57], [-0.62, 4.0, 17.69], [-1.71, 10.57, 17.98], [-5.28, 5.06, 18.08], [-4.89, 7.7, 18.29], [-4.14, 0.62, 18.3], [-3.23, 7.65, 18.51], [-2.85, 6.1, 18.58], [-4.18, 3.27, 19.34], [-3.8, 1.72, 19.41], [-2.9, 8.75, 19.61], [-2.14, 1.67, 19.63], [-1.75, 4.31, 19.83], [-5.4, 9.75, 19.93], [-6.41, 5.37, 20.22], [-0.45, 10.85, 20.34], [-4.44, 1.16, 20.84], [-1.12, 1.21, 20.87], [-6.45, 8.0, 21.28], [-6.8, 6.44, 21.34], [-0.43, 2.54, 21.41], [-1.35, 6.35, 21.53], [-5.3, 3.51, 21.81], [-1.79, 8.99, 21.81], [-2.14, 0.68, 22.08], [-3.07, 4.49, 22.2], [-3.8, 0.58, 22.28], [-4.23, 9.97, 22.34], [-2.37, 5.82, 22.74], [-6.16, 5.87, 22.77], [-3.13, 7.12, 23.27], [-4.19, 1.66, 23.39], [-5.28, 8.22, 23.68], [-1.75, 2.71, 23.78], [-1.36, 5.35, 23.98], [-0.68, 9.22, 24.0], [-6.8, 5.31, 24.2], [-6.42, 3.76, 24.28], [-0.63, 0.9, 25.1], [-0.35, 10.3, 25.13], [-6.49, 6.41, 25.32], [-5.79, 10.24, 25.4], [-5.32, 1.97, 25.5], [-1.91, 7.39, 25.61], [-2.93, 3.15, 25.81], [-4.03, 8.48, 26.1], [-0.98, 9.72, 26.58], [-4.79, 9.77, 26.64], [-2.98, 5.69, 27.12], [-3.3, 4.12, 27.0], [-4.03, 0.15, 27.23], [-4.95, 4.02, 27.19], [-1.77, 1.14, 27.58], [-5.46, 6.58, 27.42], [-5.77, 9.19, 27.87], [-6.65, 2.15, 27.89], [-0.35, 9.2, 28.03], [-0.68, 7.64, 28.08], [-5.98, 3.5, 28.4], [-2.65, 3.39, 28.33], [-6.79, 4.82, 28.78], [-0.7, 10.28, 29.14], [-1.56, 5.87, 29.43], [-5.38, 0.49, 29.48], [-4.98, 2.98, 29.63], [-3.32, 3.03, 29.81], [-2.9, 1.51, 30.05], [-2.96, 4.34, 30.62], [-11.34, 5.19, 7.06], [-11.06, 7.92, 7.96], [-10.81, 6.34, 7.99], [-9.14, 6.26, 8.23], [-8.81, 8.81, 8.59], [-12.45, 3.68, 8.54], [-13.69, 9.97, 8.83], [-7.39, 4.49, 9.2], [-11.48, 5.9, 9.51], [-8.19, 5.82, 9.49], [-13.43, 1.71, 9.73], [-13.84, 0.18, 9.88], [-7.5, 7.19, 9.99], [-8.42, 0.22, 10.11], [-12.36, 8.24, 10.18], [-8.7, 2.8, 10.51], [-9.2, 5.37, 10.75], [-10.11, 9.21, 10.77], [-10.86, 5.26, 10.9], [-11.15, 3.68, 10.83], [-9.45, 10.55, 11.35], [-13.27, 10.63, 11.34], [-10.14, 0.87, 11.91], [-11.24, 6.24, 12.08], [-12.26, 1.97, 12.26], [-8.81, 7.4, 12.39], [-8.43, 10.07, 12.57], [-7.65, 2.96, 12.61], [-13.86, 10.01, 12.78], [-13.49, 8.47, 12.85], [-7.71, 5.61, 13.64], [-7.33, 4.06, 13.71], [-13.45, 0.15, 13.92], [-12.77, 4.02, 13.93], [-12.38, 6.66, 14.14], [-8.85, 1.15, 14.24], [-9.95, 7.72, 14.53], [-11.0, 2.25, 14.65], [-7.97, 3.5, 15.15], [-11.76, 3.55, 15.17], [-9.99, 10.34, 15.58], [-10.33, 8.79, 15.64], [-11.06, 4.88, 15.71], [-11.99, 8.69, 15.83], [-8.83, 5.86, 16.11], [-12.34, 0.39, 16.11], [-12.78, 3.02, 16.39], [-13.7, 6.83, 16.5], [-7.33, 2.93, 16.58], [-7.68, 1.38, 16.64], [-13.01, 8.16, 17.04], [-9.7, 8.21, 17.07], [-13.77, 9.46, 17.57], [-7.72, 4.0, 17.69], [-8.81, 10.57, 17.98], [-12.38, 5.06, 18.08], [-11.99, 7.7, 18.29], [-11.24, 0.62, 18.3], [-10.34, 7.65, 18.51], [-9.95, 6.1, 18.58], [-11.28, 3.27, 19.34], [-10.9, 1.72, 19.41], [-10.0, 8.75, 19.61], [-9.24, 1.67, 19.63], [-8.85, 4.31, 19.83], [-12.5, 9.75, 19.93], [-13.52, 5.37, 20.22], [-7.55, 10.85, 20.34], [-11.54, 1.16, 20.84], [-8.22, 1.21, 20.87], [-13.56, 8.0, 21.28], [-13.9, 6.44, 21.34], [-7.53, 2.54, 21.41], [-8.46, 6.35, 21.53], [-12.4, 3.51, 21.81], [-8.89, 8.99, 21.81], [-9.25, 0.68, 22.08], [-10.17, 4.49, 22.2], [-10.9, 0.58, 22.28], [-11.33, 9.97, 22.34], [-9.48, 5.82, 22.74], [-13.27, 5.87, 22.77], [-10.23, 7.12, 23.27], [-11.29, 1.66, 23.39], [-12.38, 8.22, 23.68], [-8.85, 2.71, 23.78], [-8.46, 5.35, 23.98], [-7.79, 9.22, 24.0], [-13.91, 5.31, 24.2], [-13.52, 3.76, 24.28], [-7.76, 0.89, 25.1], [-7.45, 10.29, 25.14], [-13.58, 6.4, 25.32], [-12.9, 10.23, 25.37], [-12.43, 1.96, 25.5], [-9.0, 7.39, 25.61], [-10.01, 3.07, 25.87], [-11.15, 8.44, 26.11], [-8.07, 9.67, 26.57], [-11.89, 9.76, 26.61], [-10.08, 5.61, 27.15], [-10.39, 4.03, 27.06], [-11.12, 0.14, 27.16], [-12.03, 3.91, 27.26], [-8.84, 1.09, 27.51], [-12.57, 6.55, 27.42], [-12.88, 9.23, 27.86], [-13.74, 2.12, 28.05], [-7.44, 9.2, 28.05], [-7.84, 7.66, 28.17], [-13.02, 3.46, 28.54], [-9.72, 3.34, 28.41], [-13.76, 4.82, 28.89], [-7.75, 10.36, 29.08], [-8.82, 5.78, 29.29], [-12.44, 0.36, 29.42], [-12.01, 2.97, 29.77], [-10.33, 2.91, 29.91], [-10.08, 1.32, 30.07], [-9.87, 4.1, 30.84], [-10.12, 0.02, 53.42], [-7.61, 0.43, 53.09], [-7.87, 8.0, 52.97], [-11.62, 1.94, 52.67], [-9.13, 2.39, 51.86], [-7.32, 0.08, 50.52], [-8.39, 8.65, 49.79], [-12.12, 2.57, 49.54], [-8.78, 1.95, 49.33], [-9.87, 10.54, 48.6], [-8.1, 8.3, 47.17], [-5.56, 8.67, 46.41], [-9.29, 2.59, 46.22], [-9.57, 10.18, 46.02], [-7.03, 10.55, 45.26], [-5.27, 8.31, 43.83], [-9.79, 3.21, 43.06], [-10.07, 10.81, 42.87], [-6.74, 10.19, 42.68], [-7.73, 7.83, 41.91], [-9.5, 2.85, 40.48], [-10.49, 0.49, 39.72], [-7.24, 10.82, 39.52], [-7.44, 7.47, 39.33], [-11.96, 2.37, 38.57], [-10.2, 0.13, 37.14], [-7.63, 0.47, 36.45], [-7.98, 8.12, 36.14], [-11.68, 2.03, 35.99], [-9.14, 2.37, 35.38], [-7.41, 0.03, 33.85], [-8.43, 8.74, 32.86], [-12.14, 2.9, 32.77], [-8.75, 2.01, 32.96], [-9.64, 0.04, 31.68], [-6.59, 2.75, 53.42], [-4.08, 3.17, 53.09], [-4.34, 10.73, 52.97], [-8.09, 4.68, 52.67], [-5.6, 5.12, 51.86], [-3.79, 2.81, 50.52], [-4.78, 0.45, 49.79], [-8.59, 5.31, 49.54], [-5.25, 4.68, 49.33], [-6.25, 2.33, 48.6], [-4.49, 0.09, 47.17], [-1.95, 0.47, 46.41], [-5.76, 5.32, 46.22], [-5.96, 1.97, 46.02], [-3.42, 2.35, 45.26], [-1.66, 0.1, 43.83], [-6.26, 5.95, 43.06], [-6.46, 2.6, 42.87], [-3.13, 1.98, 42.68], [-4.2, 10.56, 41.91], [-5.97, 5.59, 40.48], [-6.96, 3.23, 39.72], [-3.63, 2.61, 39.52], [-3.91, 10.2, 39.33], [-8.43, 5.11, 38.57], [-6.67, 2.86, 37.14], [-4.14, 3.22, 36.46], [-4.37, 10.8, 36.12], [-8.17, 4.75, 36.06], [-5.64, 5.14, 35.36], [-3.77, 2.78, 33.95], [-4.89, 0.49, 32.93], [-8.74, 5.27, 32.94], [-5.39, 4.81, 32.91], [-6.37, 2.55, 32.54], [-3.06, 5.49, 53.42], [-0.55, 5.9, 53.09], [-0.72, 2.53, 52.97], [-4.56, 7.41, 52.67], [-2.07, 7.86, 51.86], [-0.26, 5.55, 50.52], [-1.24, 3.18, 49.79], [-5.06, 8.04, 49.54], [-1.72, 7.42, 49.33], [-2.72, 5.07, 48.6], [-0.96, 2.83, 47.17], [-12.62, 3.2, 46.41], [-2.23, 8.06, 46.22], [-2.43, 4.71, 46.02], [-14.1, 5.08, 45.26], [-12.33, 2.84, 43.83], [-2.73, 8.69, 43.06], [-2.93, 5.34, 42.87], [-13.81, 4.72, 42.68], [-0.59, 2.36, 41.91], [-2.44, 8.32, 40.48], [-3.43, 5.96, 39.72], [-0.1, 5.35, 39.52], [-0.3, 2.0, 39.33], [-4.9, 7.84, 38.57], [-3.14, 5.6, 37.14], [-0.62, 6.01, 36.4], [-0.77, 2.57, 36.19], [-4.6, 7.5, 35.98], [-2.05, 7.9, 35.14], [-0.27, 5.58, 33.85], [-1.24, 3.24, 33.2], [-5.19, 8.03, 32.82], [-1.82, 7.44, 32.49], [-2.9, 5.06, 32.4], [-13.73, 8.23, 53.42], [-11.22, 8.64, 53.09], [-11.4, 5.26, 52.97], [-1.03, 10.15, 52.67], [-12.75, 10.59, 51.86], [-10.94, 8.29, 50.52], [-11.92, 5.92, 49.79], [-1.53, 10.78, 49.54], [-12.4, 10.15, 49.33], [-13.4, 7.8, 48.6], [-11.63, 5.56, 47.17], [-9.09, 5.94, 46.41], [-12.9, 10.8, 46.22], [-13.11, 7.44, 46.02], [-10.56, 7.82, 45.26], [-8.8, 5.57, 43.83], [-13.32, 0.48, 43.06], [-13.6, 8.07, 42.87], [-10.27, 7.46, 42.68], [-11.26, 5.09, 41.91], [-13.03, 0.12, 40.48], [-14.1, 8.7, 39.72], [-10.77, 8.08, 39.52], [-10.97, 4.73, 39.33], [-1.37, 10.58, 38.57], [-13.81, 8.34, 37.14], [-11.27, 8.77, 36.34], [-11.51, 5.44, 36.18], [-1.06, 10.2, 35.94], [-12.77, 10.65, 35.1], [-10.84, 8.47, 33.69], [-12.02, 6.17, 33.09], [-1.67, 0.19, 31.97], [-12.38, 10.38, 32.43], [-13.53, 8.07, 32.39]], "relaxed_positions_A": [[-4.24, 5.19, 7.06], [-3.96, 7.92, 7.96], [-3.71, 6.34, 7.99], [-2.04, 6.26, 8.23], [-1.71, 8.81, 8.59], [-5.35, 3.68, 8.54], [-6.59, 9.97, 8.83], [-0.29, 4.49, 9.2], [-4.38, 5.9, 9.51], [-1.09, 5.82, 9.49], [-6.32, 1.71, 9.73], [-6.74, 0.18, 9.88], [-0.4, 7.19, 9.99], [-1.32, 0.22, 10.11], [-5.26, 8.24, 10.18], [-1.59, 2.8, 10.51], [-2.1, 5.37, 10.75], [-3.01, 9.21, 10.77], [-3.75, 5.26, 10.9], [-4.05, 3.68, 10.83], [-2.35, 10.55, 11.35], [-6.17, 10.63, 11.34], [-3.04, 0.87, 11.91], [-4.14, 6.24, 12.08], [-5.16, 1.97, 12.26], [-1.71, 7.4, 12.39], [-1.32, 10.07, 12.57], [-0.55, 2.96, 12.61], [-6.76, 10.01, 12.78], [-6.38, 8.47, 12.85], [-0.61, 5.61, 13.64], [-0.23, 4.06, 13.71], [-6.35, 0.15, 13.92], [-5.67, 4.02, 13.93], [-5.28, 6.66, 14.14], [-1.75, 1.15, 14.24], [-2.85, 7.72, 14.53], [-3.9, 2.25, 14.65], [-0.87, 3.5, 15.15], [-4.66, 3.55, 15.17], [-2.89, 10.34, 15.58], [-3.23, 8.79, 15.64], [-3.96, 4.88, 15.71], [-4.89, 8.69, 15.83], [-1.73, 5.86, 16.11], [-5.24, 0.39, 16.11], [-5.68, 3.02, 16.39], [-6.6, 6.83, 16.5], [-0.23, 2.93, 16.58], [-0.58, 1.38, 16.64], [-5.91, 8.16, 17.04], [-2.6, 8.21, 17.07], [-6.67, 9.46, 17.57], [-0.62, 4.0, 17.69], [-1.71, 10.57, 17.98], [-5.28, 5.06, 18.08], [-4.89, 7.7, 18.29], [-4.14, 0.62, 18.3], [-3.23, 7.65, 18.51], [-2.85, 6.1, 18.58], [-4.18, 3.27, 19.34], [-3.8, 1.72, 19.41], [-2.9, 8.75, 19.61], [-2.14, 1.67, 19.63], [-1.75, 4.31, 19.83], [-5.4, 9.75, 19.93], [-6.41, 5.37, 20.22], [-0.45, 10.85, 20.34], [-4.44, 1.16, 20.84], [-1.12, 1.21, 20.87], [-6.45, 8.0, 21.28], [-6.8, 6.44, 21.34], [-0.43, 2.54, 21.41], [-1.35, 6.35, 21.53], [-5.3, 3.51, 21.81], [-1.79, 8.99, 21.81], [-2.14, 0.68, 22.08], [-3.07, 4.49, 22.2], [-3.8, 0.58, 22.28], [-4.23, 9.97, 22.34], [-2.37, 5.82, 22.74], [-6.16, 5.87, 22.77], [-3.13, 7.12, 23.27], [-4.19, 1.66, 23.39], [-5.28, 8.22, 23.68], [-1.75, 2.71, 23.78], [-1.36, 5.35, 23.98], [-0.68, 9.22, 24.0], [-6.8, 5.31, 24.2], [-6.42, 3.76, 24.28], [-0.63, 0.91, 25.05], [-0.35, 10.31, 25.12], [-6.48, 6.41, 25.31], [-5.79, 10.25, 25.37], [-5.31, 1.97, 25.53], [-1.89, 7.4, 25.65], [-2.93, 3.17, 25.77], [-4.01, 8.5, 26.06], [-0.97, 9.74, 26.56], [-4.77, 9.78, 26.62], [-2.99, 5.71, 27.07], [-3.29, 4.14, 26.98], [-4.02, 0.17, 27.19], [-4.95, 4.01, 27.15], [-1.77, 1.14, 27.61], [-5.43, 6.58, 27.44], [-5.75, 9.19, 27.84], [-6.66, 2.15, 27.85], [-0.35, 9.21, 28.02], [-0.68, 7.65, 28.06], [-5.98, 3.5, 28.37], [-2.65, 3.4, 28.3], [-6.79, 4.82, 28.7], [-0.71, 10.3, 29.12], [-1.51, 5.93, 29.52], [-5.39, 0.5, 29.54], [-4.98, 2.99, 29.58], [-3.33, 3.06, 29.79], [-2.88, 1.54, 30.03], [-2.99, 4.4, 30.57], [-11.34, 5.19, 7.06], [-11.06, 7.92, 7.96], [-10.81, 6.34, 7.99], [-9.14, 6.26, 8.23], [-8.81, 8.81, 8.59], [-12.45, 3.68, 8.54], [-13.69, 9.97, 8.83], [-7.39, 4.49, 9.2], [-11.48, 5.9, 9.51], [-8.19, 5.82, 9.49], [-13.43, 1.71, 9.73], [-13.84, 0.18, 9.88], [-7.5, 7.19, 9.99], [-8.42, 0.22, 10.11], [-12.36, 8.24, 10.18], [-8.7, 2.8, 10.51], [-9.2, 5.37, 10.75], [-10.11, 9.21, 10.77], [-10.86, 5.26, 10.9], [-11.15, 3.68, 10.83], [-9.45, 10.55, 11.35], [-13.27, 10.63, 11.34], [-10.14, 0.87, 11.91], [-11.24, 6.24, 12.08], [-12.26, 1.97, 12.26], [-8.81, 7.4, 12.39], [-8.43, 10.07, 12.57], [-7.65, 2.96, 12.61], [-13.86, 10.01, 12.78], [-13.49, 8.47, 12.85], [-7.71, 5.61, 13.64], [-7.33, 4.06, 13.71], [-13.45, 0.15, 13.92], [-12.77, 4.02, 13.93], [-12.38, 6.66, 14.14], [-8.85, 1.15, 14.24], [-9.95, 7.72, 14.53], [-11.0, 2.25, 14.65], [-7.97, 3.5, 15.15], [-11.76, 3.55, 15.17], [-9.99, 10.34, 15.58], [-10.33, 8.79, 15.64], [-11.06, 4.88, 15.71], [-11.99, 8.69, 15.83], [-8.83, 5.86, 16.11], [-12.34, 0.39, 16.11], [-12.78, 3.02, 16.39], [-13.7, 6.83, 16.5], [-7.33, 2.93, 16.58], [-7.68, 1.38, 16.64], [-13.01, 8.16, 17.04], [-9.7, 8.21, 17.07], [-13.77, 9.46, 17.57], [-7.72, 4.0, 17.69], [-8.81, 10.57, 17.98], [-12.38, 5.06, 18.08], [-11.99, 7.7, 18.29], [-11.24, 0.62, 18.3], [-10.34, 7.65, 18.51], [-9.95, 6.1, 18.58], [-11.28, 3.27, 19.34], [-10.9, 1.72, 19.41], [-10.0, 8.75, 19.61], [-9.24, 1.67, 19.63], [-8.85, 4.31, 19.83], [-12.5, 9.75, 19.93], [-13.52, 5.37, 20.22], [-7.55, 10.85, 20.34], [-11.54, 1.16, 20.84], [-8.22, 1.21, 20.87], [-13.56, 8.0, 21.28], [-13.9, 6.44, 21.34], [-7.53, 2.54, 21.41], [-8.46, 6.35, 21.53], [-12.4, 3.51, 21.81], [-8.89, 8.99, 21.81], [-9.25, 0.68, 22.08], [-10.17, 4.49, 22.2], [-10.9, 0.58, 22.28], [-11.33, 9.97, 22.34], [-9.48, 5.82, 22.74], [-13.27, 5.87, 22.77], [-10.23, 7.12, 23.27], [-11.29, 1.66, 23.39], [-12.38, 8.22, 23.68], [-8.85, 2.71, 23.78], [-8.46, 5.35, 23.98], [-7.79, 9.22, 24.0], [-13.91, 5.31, 24.2], [-13.52, 3.76, 24.28], [-7.76, 0.9, 25.06], [-7.44, 10.3, 25.13], [-13.57, 6.41, 25.31], [-12.89, 10.24, 25.35], [-12.43, 1.96, 25.53], [-8.98, 7.39, 25.65], [-9.99, 3.1, 25.83], [-11.13, 8.46, 26.07], [-8.06, 9.69, 26.55], [-11.88, 9.77, 26.59], [-10.06, 5.63, 27.11], [-10.37, 4.06, 27.03], [-11.1, 0.15, 27.13], [-12.01, 3.94, 27.22], [-8.84, 1.09, 27.56], [-12.55, 6.57, 27.44], [-12.88, 9.25, 27.83], [-13.73, 2.12, 27.95], [-7.43, 9.2, 28.03], [-7.83, 7.66, 28.12], [-13.04, 3.47, 28.47], [-9.73, 3.35, 28.39], [-13.8, 4.82, 28.78], [-7.74, 10.36, 29.07], [-8.8, 5.8, 29.31], [-12.46, 0.38, 29.41], [-12.04, 2.98, 29.71], [-10.36, 2.93, 29.88], [-10.11, 1.33, 30.02], [-9.93, 4.14, 30.81], [-10.17, 0.07, 53.38], [-7.66, 0.48, 53.05], [-7.92, 8.04, 52.93], [-11.67, 1.99, 52.63], [-9.19, 2.43, 51.82], [-7.37, 0.13, 50.48], [-8.44, 8.7, 49.75], [-12.17, 2.62, 49.51], [-8.83, 1.99, 49.29], [-9.92, 10.59, 48.57], [-8.15, 8.34, 47.13], [-5.61, 8.72, 46.37], [-9.34, 2.64, 46.18], [-9.63, 10.22, 45.98], [-7.08, 10.6, 45.22], [-5.32, 8.36, 43.79], [-9.84, 3.26, 43.02], [-10.12, 10.85, 42.83], [-6.79, 10.24, 42.64], [-7.78, 7.88, 41.88], [-9.55, 2.9, 40.44], [-10.54, 0.54, 39.68], [-7.29, 10.87, 39.49], [-7.49, 7.51, 39.29], [-12.01, 2.42, 38.53], [-10.25, 0.18, 37.1], [-7.68, 0.5, 36.4], [-8.02, 8.16, 36.13], [-11.73, 2.08, 35.93], [-9.18, 2.41, 35.33], [-7.46, 0.08, 33.82], [-8.49, 8.78, 32.78], [-12.18, 2.91, 32.75], [-8.79, 2.06, 32.89], [-9.7, 0.05, 31.68], [-6.64, 2.8, 53.38], [-4.13, 3.21, 53.05], [-4.39, 10.78, 52.93], [-8.14, 4.72, 52.63], [-5.65, 5.17, 51.82], [-3.84, 2.86, 50.48], [-4.83, 0.49, 49.75], [-8.64, 5.36, 49.51], [-5.3, 4.73, 49.29], [-6.3, 2.38, 48.57], [-4.54, 0.14, 47.13], [-2.0, 0.51, 46.37], [-5.81, 5.37, 46.18], [-6.01, 2.02, 45.98], [-3.47, 2.39, 45.22], [-1.71, 0.15, 43.79], [-6.31, 6.0, 43.02], [-6.51, 2.65, 42.83], [-3.18, 2.03, 42.64], [-4.25, 10.61, 41.88], [-6.02, 5.63, 40.44], [-7.01, 3.27, 39.68], [-3.68, 2.66, 39.49], [-3.96, 10.25, 39.29], [-8.48, 5.15, 38.53], [-6.72, 2.91, 37.1], [-4.2, 3.27, 36.38], [-4.41, 10.85, 36.1], [-8.23, 4.8, 36.01], [-5.69, 5.19, 35.29], [-3.81, 2.81, 33.89], [-4.94, 0.54, 32.85], [-8.79, 5.3, 32.93], [-5.47, 4.87, 32.8], [-6.42, 2.59, 32.5], [-3.11, 5.54, 53.38], [-0.6, 5.95, 53.05], [-0.78, 2.57, 52.93], [-4.61, 7.46, 52.63], [-2.12, 7.9, 51.82], [-0.31, 5.6, 50.48], [-1.3, 3.23, 49.75], [-5.11, 8.09, 49.51], [-1.77, 7.46, 49.29], [-2.77, 5.11, 48.57], [-1.01, 2.87, 47.13], [-12.67, 3.25, 46.37], [-2.28, 8.11, 46.18], [-2.48, 4.75, 45.98], [-14.15, 5.13, 45.22], [-12.38, 2.89, 43.79], [-2.78, 8.73, 43.02], [-2.98, 5.38, 42.83], [-13.86, 4.77, 42.64], [-0.64, 2.4, 41.88], [-2.49, 8.37, 40.44], [-3.48, 6.01, 39.68], [-0.15, 5.4, 39.49], [-0.35, 2.04, 39.29], [-4.95, 7.89, 38.53], [-3.19, 5.65, 37.1], [-0.68, 6.05, 36.34], [-0.82, 2.6, 36.16], [-4.66, 7.55, 35.92], [-2.1, 7.95, 35.11], [-0.33, 5.61, 33.8], [-1.28, 3.27, 33.13], [-5.23, 8.09, 32.83], [-1.89, 7.5, 32.43], [-2.97, 5.1, 32.36], [-13.78, 8.27, 53.38], [-11.27, 8.68, 53.05], [-11.45, 5.31, 52.93], [-1.08, 10.19, 52.63], [-12.8, 10.64, 51.82], [-10.99, 8.33, 50.48], [-11.97, 5.97, 49.75], [-1.58, 10.83, 49.51], [-12.45, 10.2, 49.29], [-13.45, 7.85, 48.57], [-11.68, 5.61, 47.13], [-9.14, 5.98, 46.37], [-12.95, 10.84, 46.18], [-13.16, 7.49, 45.98], [-10.62, 7.86, 45.22], [-8.85, 5.62, 43.79], [-13.37, 0.53, 43.02], [-13.65, 8.12, 42.83], [-10.33, 7.5, 42.64], [-11.31, 5.14, 41.88], [-13.08, 0.16, 40.44], [-14.15, 8.74, 39.68], [-10.82, 8.13, 39.49], [-11.02, 4.78, 39.29], [-1.42, 10.62, 38.53], [-13.86, 8.38, 37.1], [-11.32, 8.82, 36.27], [-11.56, 5.47, 36.15], [-1.12, 10.26, 35.87], [-12.82, 10.69, 35.08], [-10.9, 8.51, 33.65], [-12.1, 6.21, 33.01], [-1.7, 0.21, 32.0], [-12.45, 10.43, 32.38], [-13.6, 8.13, 32.36]], "largest_force_eV_per_A": 0.049}, "notes_on_the_results": {"warnings": ["SrSiO₃'s bare levels, and so the dipole, are those of its partly filled plane, and may be far from a real surface's. So may the line-up, where the crystals hardly bond."]}, "run_times": ["structure search with the learned potential PET-MAD and D3 (380 atoms): 1,086 s on 16 vCPUs (AMD EPYC).", "r²SCAN+rVV10 potentials and edges of a bulk crystal in our DFT code, 2 runs (5 to 30 atoms): 4 to 16 s each on 16 vCPUs (AMD EPYC).", "HSE06 band edges of a bulk crystal in our DFT code (30 atoms): 9 s on 60 vCPUs (AMD EPYC).", "HSE06 band edges of a bulk crystal in our DFT code (5 atoms): 8 s on 16 vCPUs (AMD EPYC).", "r²SCAN+rVV10 relaxation of a slab in our DFT code, 3 runs (140 to 380 atoms): 195 to 2,803 s each on 16 vCPUs (AMD EPYC, Intel Xeon).", "r²SCAN+rVV10 single point of a slab in our DFT code, 3 runs (140 to 380 atoms): 92 to 706 s each on 16 vCPUs (AMD EPYC)."]}